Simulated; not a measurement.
{"formula": "Cs3AgF7", "space_group": "P4/mbm", "property": "magnetic ground state among collinear orders", "method": {"name": "r²SCAN", "program": "dft", "known_error": "On oxides and halides that come out as metals without a U in our tests, it told rightly whether a magnet has a net moment or is an antiferromagnet in 25 of 44, and gave moments to 32 of 38 that have no magnetic order. Its competing phases and elements may have used any of our builds. Put on one zero, their energies agreed within 0.13 meV per atom in nine of ten, but about one magnetic run in fifty ended in another state."}, "notes": ["The moments are spins alone, and a site's is that within a sphere whose radius is about 0.4 of its atom's shortest bond.", "A label such as F1 counts that element's sites, in the structure's order.", "The polarisation is averaged over about 0.1 eV.", "Without a U, r²SCAN can turn an insulating oxide or halide with moments into a metal.", "r²SCAN can give a metal moments that are too large, or that the real one lacks, and can choose the wrong order."], "caution": "Some of these results are doubtful; see the notes after them.", "values": {"magnetic_order": "ferromagnetic", "kind_of_order_is_decided_in_this_method": false, "net_moment_μB_per_formula_unit": 1.0, "magnetisation_T": 0.052, "site_moments_μB": {"Ag": 0.41, "F1": -0.03, "F3": 0.15}, "spin_polarisation_at_fermi_level_percent": 85, "whole_band_gap_of_the_insulating_spin_eV": 0.53, "list_of_orders": [{"order": "parallel spins", "energy_meV_per_magnetic_atom": 0}, {"order": "spins opposed in all of the Ag–Ag pairs at 5.92 Å and all at 6.46 Å", "energy_meV_per_magnetic_atom": 0.7}, {"order": "spins opposed in half of the Ag–Ag pairs at 5.92 Å and none at 6.46 Å", "energy_meV_per_magnetic_atom": 0.7}, {"order": "spins opposed in half of the Ag–Ag pairs at 5.92 Å and all at 6.46 Å", "energy_meV_per_magnetic_atom": 0.7}]}, "structure": {"cell": {"a": 8.369, "c": 6.459}, "sites": [["Cs", "2a", 0, 0, 0], ["Cs", "4h", 0.1852, 0.6852, 0.5], ["Ag", "2d", 0, 0.5, 0], ["F", "2b", 0, 0, 0.5], ["F", "4g", 0.1607, 0.6607, 0], ["F", "8k", 0.3805, 0.8805, 0.2239]], "relaxed_in": "r²SCAN", "starting_structure": "a guess, made by putting other elements into another crystal's structure, and relaxing or resizing it with learned potentials"}, "ground_state": {"method": "r²SCAN", "program": "dft", "energy_above_hull_meV_per_atom": 0}, "notes_on_the_results": {"notes": ["By their coarse meshes of k-points, the list's energies can be several meV off.", "The magnetic order is undecided, since the lowest states are too close to rank with confidence. One of them has opposed spins and no net moment, and the values are for another.", "This is the lowest state found from seven collinear starts. The list's distances and energies, per Ag, are from rougher runs with fewer k-points, on the structure relaxed from parallel spins. With the full k-points, and relaxed only where that promised a gain, the best other state lies 0.7 meV per Ag higher. The list leaves out further states, from +0.7 up.", "It is a half-metal, with its gap in the minority spin. The polarisation's average reaches an edge of that gap, so the polarisation isn't a half-metal's 100% in the other spin, and the crystal may only be near one."]}}